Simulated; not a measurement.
{"reaction": "Pt(CH3)2(cod) + HN(CH3)2 → Pt(N(CH3)2)(CH3)(cod) + CH4", "what": "Protolysis in the gas: the N(CH3)2 of HN(CH3)2 takes the place of CH3 on Pt, and that leaves with its H.", "abbreviations": {"cod": "1,5-cyclooctadiene, C8H12"}, "about": "One reaction of two uncharged molecules in the gas. The first is a precursor for atomic layer or chemical vapour deposition, a fragment of one or the product of its earlier exchanges, and the other a co-reactant, etchant, by-product or radical that it may meet. Such reactions run where doses overlap, and are only analogues of those on a surface. The reaction was listed by rule, so the same pair may react faster in another way, and its molecules may never have been made. Each is taken as a monomer, though some, such as BH3 and many of Al's, dimerise. Formulas show which atoms are joined, and no multiple bonds.", "method": {"program": "PySCF 2.15.1, in Gaussian basis sets with density fitting. Elements beyond Kr have scalar-relativistic core potentials, and lighter ones no relativity.", "search": "The learned potential OrbMol-v2 searched each molecule's shapes, conformers and spins. It sought the path from random guesses with the bonds half made, and by drawing the free molecules together, and followed each saddle down on both sides. Isomers of one complex are taken to interconvert freely.", "structures": "The lowest few forms of each molecule and the lowest path's saddles were relaxed in ωB97X-D3(BJ), in def2-TZVP with def2-SVP on C and H. So were that path's intermediates, and the reactants' complex and the deepest one where the potential binds them by over 34 kJ/mol, in one whole spin. That functional also gave the harmonic vibrations (by finite differences), the dipoles, the Mayer bond orders and the Hirshfeld charges, whose free atoms are spherical, spin-restricted Hartree–Fock ones.", "energies": "Single points on those structures in def2-TZVPD, with no counterpoise correction. ωB97M-V is the main method, and each molecule has the spin that is lowest in it. Open shells are unrestricted, and so is a singlet saddle, pair's complex or molecule with a partly filled d shell, where ωB97X-D3(BJ) finds that lower. Those states were tested for stability only in that functional, from which the others start. The d⁰ molecules of Cr, Ru and Os were tested too, unless a doubt says otherwise, but are taken as open shells only where all four functionals prefer that by 8 kJ/mol or more, since exact exchange favours it. Other singlet molecules are restricted and untested. r²SCAN has no exact exchange, and usually puts barriers too low. Spin–orbit coupling is left out, but for the levels of free O, OH and halogen atoms, which are from separate first-order PBE0 runs in our DFT code.", "thermal_terms": "Ideal gases at 1 bar, of rigid rotors with unscaled harmonic vibrations, each in one conformer. The entropy of modes under about 100 cm⁻¹ is damped by Grimme's formula. All the methods share these terms.", "rates": "Transition-state theory from the free reactants over each saddle, with Eckart's tunnelling. That is in series with their meeting, as hard spheres 5 Å across, and with the products' parting, by detailed balance with such a meeting (or for a single product, with its falling apart at kT/h). They're forward rates, in the limit of high pressure, with any complex in a steady state. An error of 10 kJ/mol changes one eightfold at 300 °C. The shared entropies' error can be tenfold too, and isn't in the spread."}, "known_errors": ["Against measurements on small molecules, ωB97M-V missed three of our five marks. Its reaction enthalpies are off by 7 kJ/mol on average (8%) in 27 cases with no transition metal, which passed, and by 20 (24%) in 14 with one, which missed. Its 16 rates of abstraction are off threefold on average, which passed. Its 12 other rates are off twentyfold, and their changes between like cases by 106%, which missed. The worst are its only two of transition metals: Ti(NMe2)4 with NH3 is ten million times too slow, for no known reason, and Fe(CO)4 with H2, which changes spin, 20,000 times too fast. Its 20 activation energies are off by 7 kJ/mol (42%), which missed. In that order CCSD(T), which lacks that Ti case, is off by 6%, 16%, elevenfold, eightfold and 21%. Four more cases have no calculated rate. Nearly all the rates are of silanes and germanes, and none is of Mo, W, Ru, Rh or Ir, nor of an exchange between centres, a silylation, an addition to an oxo or a transfer of O.", "In 47 random cases with a rate, most of them small, a separate search from other random starts gave one over ten times higher in 1 (2%), by 300,000 times, and over ten times lower in 2.", "DFT refines only the potential's lowest saddle for a stage, unless that fails. "], "molecules": {"Pt(CH3)2(cod)": {"spin": "singlet", "reacting_bonds": ["Pt–C 2.06 Å, order 0.93"], "charges_e": ["Pt +0.36"], "dipole_D": 3.82, "symmetry_number": 2}, "HN(CH3)2": {"spin": "singlet", "reacting_bonds": ["H–N 1.01 Å, order 0.98"], "dipole_D": 1.07, "symmetry_number": 1}, "Pt(N(CH3)2)(CH3)(cod)": {"spin": "singlet", "reacting_bonds": ["Pt–N 2.00 Å, order 0.74"], "charges_e": ["Pt +0.41"], "dipole_D": 3.65, "symmetry_number": 1}, "CH4": {"spin": "singlet", "reacting_bonds": ["H–C 1.10 Å, order 1.00"], "dipole_D": 0.0, "symmetry_number": 12}}, "reaction_enthalpy_at_298_K_kJ_mol": {"ωB97M-V": 0.9, "PW6B95-D3(BJ)": -7.4, "PBE0-D3(BJ)": -3.3, "r²SCAN-D4": -11.3, "range": "12.2 kJ/mol, of values near zero", "signs": "too near zero to tell"}, "of_which_zero_point_kJ_mol": -1.8, "reaction_entropy_at_298_K_J_mol_K": -43.0, "ωB97M-V_reaction_free_energy_at_1_bar_kJ_mol": {"100 °C": 17.2, "200 °C": 21.8, "300 °C": 26.5, "400 °C": 31.3}, "paths": [{"whole_spin": "singlet", "tries": 184, "path": "The lowest found. A lower one may exist.", "stages": [{"imaginary_mode_cm-1": "1586i", "enthalpy_over_the_free_reactants_at_298_K_kJ_mol": {"ωB97M-V": 154.5, "PW6B95-D3(BJ)": 153.8, "PBE0-D3(BJ)": 142.8, "r²SCAN-D4": 136.8, "range": "17.7 kJ/mol, 12% of their mean size", "signs": "agree"}, "of_which_zero_point_kJ_mol": -7.2, "entropy_at_298_K_J_mol_K": -192.2, "parting": ["Pt–C 2.48 Å, order 0.45", "H–N 1.31 Å, order 0.36"], "forming": ["Pt–N 2.22 Å, order 0.36", "H–C 1.40 Å, order 0.52"], "other_bonds_between_the_two": ["Pt–H 2.05 Å, order 0.12"], "charge_on_the_first_reactants_atoms_e": 0.11, "structure_Å": "Pt 0.00 0.00 0.00; C 0.25 -0.60 -2.40; H 1.14 -1.13 -2.79; H -0.24 -0.06 -3.23; H -0.47 -1.36 -2.07; C -1.54 1.21 -0.61; H -2.51 0.71 -0.49; H -1.56 2.14 -0.02; H -1.41 1.47 -1.67; C 1.70 -0.91 1.29; H 2.54 -0.25 1.08; C 1.35 -1.82 0.32; H 1.95 -1.85 -0.59; C 0.39 -2.98 0.51; H 0.93 -3.83 0.98; H 0.09 -3.32 -0.49; C -0.87 -2.62 1.31; H -0.72 -2.78 2.39; H -1.68 -3.32 1.03; C -1.34 -1.19 1.05; H -2.34 -1.12 0.62; C -0.94 -0.06 1.85; H -1.67 0.75 1.94; C 0.02 -0.11 3.02; H -0.50 -0.47 3.93; H 0.34 0.92 3.23; C 1.26 -0.98 2.74; H 1.07 -2.03 3.02; H 2.09 -0.64 3.38; C 2.80 1.14 -0.94; H 3.26 1.43 0.02; H 2.99 0.07 -1.11; H 3.34 1.70 -1.73; N 1.38 1.42 -1.00; H 0.81 0.55 -1.80; C 1.14 2.85 -0.95; H 1.73 3.38 -1.72; H 1.41 3.28 0.03; H 0.08 3.07 -1.13"}]}], "rates": {"°C": [100, 200, 300, 400], "log10_rate_constant_cm3_per_molecule_and_s": {"ωB97M-V": [-37.1, -32.8, -29.9, -27.7], "PW6B95-D3(BJ)": [-37.0, -32.7, -29.8, -27.7], "PBE0-D3(BJ)": [-35.5, -31.5, -28.8, -26.8], "r²SCAN-D4": [-34.6, -30.9, -28.3, -26.4], "range": [2.5, 1.9, 1.6, 1.3]}, "ωB97M-V_log10_chance_per_collision": [-27.6, -23.4, -20.5, -18.4], "ωB97M-V_limited_at_300_°C_by": "a saddle", "ωB97M-V_tunnelling_factor_at_the_highest_saddle": [10.0, 3.3, 2.1, 1.7]}, "run_times": ["search over shapes, conformers and spins, with the learned potential OrbMol-v2, 2 runs (29 to 34 atoms): 180 to 247 s each on 16 vCPUs (AMD EPYC).", "ωB97X-D3(BJ) relaxations and vibrations, and single points in four functionals, in PySCF (29 atoms): 2,460 s on 8 vCPUs (AMD EPYC).", "search over shapes, conformers and spins, with the learned potential OrbMol-v2, 2 runs (5 to 10 atoms): 9 to 25 s each on 4 vCPUs (AMD EPYC, Intel Xeon).", "ωB97X-D3(BJ) relaxations and vibrations, and single points in four functionals, in PySCF, 2 runs (5 to 10 atoms): 15 to 95 s each on 4 vCPUs (AMD EPYC).", "ωB97X-D3(BJ) relaxations and vibrations, and single points in four functionals, in PySCF (34 atoms): 3,418 s on 16 vCPUs (AMD EPYC).", "search for a reaction's path, with the learned potential OrbMol-v2, 2 runs (39 atoms): 2,679 to 4,153 s each on 16 vCPUs (AMD EPYC).", "ωB97X-D3(BJ) saddle search and vibrations, and single points in four functionals, in PySCF (39 atoms): 5,364 s on 16 vCPUs (AMD EPYC)."]}